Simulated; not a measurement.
{"subject": "Diffusion of In along the coincidence interface of Rh(111) with Ti-terminated TiN(111)", "series": ["Solutes and the host's own atoms diffusing along the coincidence interface of Rh(111) with Ti-terminated TiN(111), in which the moving element changes", "Diffusion of In along interfaces of Rh (fcc), in which the liner or cap changes"], "method": "Plane-wave PAW r²SCAN, at a cutoff of 510 eV, with no spin–orbit coupling, zero-point energy, tunnelling or entropy. The periodic cell has 187 sites and one defect, 10.7 Å from its images. Its size is fixed, as are the atoms at its second interface, 13.2 Å away through the Rh and 9.4 Å on the other side. The perfect crystal's cell has 108 sites, and meshes that are about as dense. A learned potential proposed the defect's forms and the hops between them, some of several atoms at once, from 4.5 Å into the Rh, where heights are negative, to 1.0 Å beyond the interface. The guest wasn't tried on the sites of the TiN or inside that, where it may lie lower. An optimiser of ours then relaxed on r²SCAN's forces the forms that might be lowest, and the forms and saddles of the lowest routes, aiming at 0.03 eV/Å, on 4 k-points and with a Gaussian smearing of 0.25 eV. Those runs had no spin. It passed by those of the host's hops that the potential, corrected by the case's DFT results, put about 0.3 eV or more under their route's top. Hops in which atoms pass from site to site in a ring round the cell were left out. Each relaxed hop was traced from end to end, in steps that move no atom by more than about 1 Å, so a short one may have no points but its ends and its top. No frequencies were calculated. Each energy is a single point on 25 k-points, with a search for lower electronic states, extrapolated from a smearing of 0.15 eV. There the program solves a few k-points and interpolates to the rest, and the search's trials take a coarser mesh. The other methods are such single points on r²SCAN's deciding structures, on 25 k-points, scaled to their own volume of Rh: PBEsol (480 eV, lengths × 0.9943) and RPBE (480 eV, lengths × 1.0142). Lengths, charges and moments are r²SCAN's. A route is a chain of hops that carries In on without end, at least partly along the named direction, and its migration barrier is its highest point over that defect's lowest form. A guest and its vacancy or extra atom travel together, within about half the cell's width, so routes on which they part are left out. Each activation energy counts from the lowest state in its own cell, so where the interface binds the mover it can have a higher one than the crystal and still carry more. An activation energy adds the cost of forming that defect from the lowest state of In in the same cell, with the host's atoms taken from or given to the perfect crystal.", "known_errors": "In random cases without a gap, a second search, twice as hard and on another potential, changed the easiest direction's value by 0.03 eV on average (2% of the mean value), and by over 0.1 eV in 4 of 32, and the other direction's by 0.02 eV on average (1% of the mean value), and by over 0.1 eV in 3 of 32. In tests, mostly of metals' grain boundaries, a new search in a cell of about twice the area changed the easiest direction's value by 0.15 eV on average (8% of the mean value), and by over 0.1 eV in 7 of 12, and the other direction's by 0.13 eV on average (6% of the mean value), and by over 0.1 eV in 3 of 11. One ordered boundary or interface at 0 K isn't a real one, which is more disordered and has many routes.", "lab_check": "This sort missed its lab check, of activation energies along wires' interfaces. Differences between liners or caps were off by 0.39 eV, or 128% of their measured size. Real liners and caps are often amorphous, and ours are crystals.", "clean_interface": {"method": "r²SCAN", "surface_cells_of_wire_and_partner": [16, 13], "angle_between_their_shortest_lattice_vectors_deg": 13.9, "wire_strain_percent": 0, "partner_principal_strains_percent": [-0.4, -0.4], "wire_thickness_A": 13.2, "partner_thickness_A": 9.4, "wire_atoms_in_a_full_layer": 16, "wire_atoms_added_at_the_interface": 0, "wires_outer_layers": [{"atoms": 16, "spacing_from_the_partners_first_layer_A": 2.15}], "pairs_across_the_interface": {"Rh-N": {"shortest_A": 3.32}, "Rh-Ti": {"shortest_A": 2.34, "within_3.62_A": {"pairs_per_nm2": 54.0, "mean_A": 2.91}}}, "work_of_separation_J_m2": 5.56, "work_of_parting_one_layer_within_the_wire_J_m2": 3.4, "found_by": "learned potentials' searches over translations and the number of the wire's atoms, with the lowest forms relaxed in r²SCAN. The orientation and termination were chosen, and the interface was kept sharp."}, "doubts": ["Some of these results are doubtful; see the notes after them."], "in_the_perfect_crystal": [{"defect": "In on a site", "searched": {"PET-MAD": {"starts": 5, "forms": 1}, "r²SCAN": {"forms": 1}}, "forms": [{"form": "A", "In": {"neighbours_A": {"Rh": [2.73, 2.74, 2.74, 2.74, 2.74, 2.74, 2.74, 2.74, 2.74, 2.74, 2.74, 2.74]}, "next_atom_beyond_those_A": 3.79, "Voronoi_volume_A3": 14.5, "from_the_nearest_Rh_site_A": 0.0, "Bader_charge_e": 0.82}, "over_the_lowest_form_eV": {"r²SCAN": 0.0}}], "lowest_form_over_the_lowest_state_of_In_here_eV": {"r²SCAN": 0.0, "PBEsol": 0.0, "RPBE": 0.0}}, {"defect": "In in place of Rh, with one Rh vacancy", "searched": {"PET-MAD": {"starts": 20, "forms": 4, "paths": 9}, "r²SCAN": {"forms": 2, "paths": 2, "further_tops_looked_at": 1}}, "forms": [{"form": "A", "In": {"neighbours_A": {"Rh": [2.68, 2.68, 2.68, 2.68, 2.73, 2.73, 2.8, 2.8, 2.8, 2.8, 2.86]}, "next_atom_beyond_those_A": 3.65, "Voronoi_volume_A3": 15.9, "from_the_nearest_Rh_site_A": 0.16, "Bader_charge_e": 0.79}, "emptiest_Rh_site_before_it_was_emptied": {"neighbours_A": {"Rh": [2.69, 2.69, 2.69, 2.69, 2.69, 2.69, 2.69, 2.69, 2.69, 2.69, 2.69, 2.69]}, "next_atom_beyond_those_A": 3.8, "Voronoi_volume_A3": 13.7}, "nearest_atom_to_that_site_now_A": 2.53, "In_to_that_A": 2.53, "over_the_lowest_form_eV": {"r²SCAN": 0.0}}, {"form": "B", "In": {"neighbours_A": {"Rh": [2.73, 2.73, 2.73, 2.73, 2.73, 2.74, 2.74, 2.74, 2.74, 2.74, 2.76, 2.76]}, "next_atom_beyond_those_A": 3.78, "Voronoi_volume_A3": 14.5, "from_the_nearest_Rh_site_A": 0.01, "Bader_charge_e": 0.81}, "emptiest_Rh_site_before_it_was_emptied": {"neighbours_A": {"Rh": [2.69, 2.69, 2.69, 2.69, 2.69, 2.69, 2.69, 2.69, 2.69, 2.69, 2.69, 2.69]}, "next_atom_beyond_those_A": 3.8, "Voronoi_volume_A3": 13.7}, "nearest_atom_to_that_site_now_A": 2.6, "In_to_that_A": 4.64, "over_the_lowest_form_eV": {"r²SCAN": 0.25}}], "lowest_form_over_the_lowest_state_of_In_here_eV": {"r²SCAN": 1.55, "PBEsol": 1.75, "RPBE": 1.43}, "main_hops": [{"hop": 1, "between_forms": ["A", "A"], "atoms_that_move_A": [["In", 2.37]], "In_at_the_top": {"neighbours_A": {"Rh": [2.51, 2.51, 2.51, 2.51, 2.97, 2.97, 2.97, 2.97]}, "next_atom_beyond_those_A": 3.53, "Voronoi_volume_A3": 17.9, "Bader_charge_e": 0.83}, "top_over_its_two_ends_eV": {"r²SCAN": [0.83, 0.83]}, "top_over_the_lowest_form_eV": {"r²SCAN": 0.83}}, {"hop": 2, "between_forms": ["A", "B"], "atoms_that_move_A": [["Rh", 2.57]], "Rh_at_the_top": {"neighbours_A": {"Rh": [2.46, 2.46, 2.46, 2.47]}, "next_atom_beyond_those_A": 2.9, "Voronoi_volume_A3": 17.2, "Bader_charge_e": 0.06}, "top_over_its_two_ends_eV": {"r²SCAN": [1.88, 1.63]}, "top_over_the_lowest_form_eV": {"r²SCAN": 1.88}}], "lowest_route_in_any_direction": {"hops_in_a_repeat": 7, "repeat_A": 2.69, "highest_hop": 2, "migration_barrier_eV": {"r²SCAN": 1.88, "PBEsol": 2.02, "RPBE": 1.74}}}, {"defect": "In as an interstitial, or on a site beside an interstitial Rh atom", "not_calculated": "The learned potential put this defect's forms, and any routes that it found, over 1 eV above another's."}], "at_the_interface": [{"defect": "In on a site", "searched": {"PET-MAD": {"starts": 28, "forms": 12}, "r²SCAN": {"forms": 5}}, "forms": [{"form": "A", "In": {"height_A": -3.25, "neighbours_A": {"Rh": [2.72, 2.73, 2.73, 2.74, 2.77, 2.77, 2.78, 2.78, 2.78, 2.78, 2.8, 2.81]}, "next_atom_beyond_those_A": 3.74, "Voronoi_volume_A3": 15.0, "from_the_nearest_Rh_site_A": 0.06, "Bader_charge_e": 0.76}, "over_the_lowest_form_eV": {"r²SCAN": 0.0}}, {"form": "B", "In": {"height_A": -3.27, "neighbours_A": {"Rh": [2.71, 2.73, 2.73, 2.73, 2.74, 2.75, 2.75, 2.76, 2.78, 2.79, 2.79, 2.82]}, "next_atom_beyond_those_A": 3.75, "Voronoi_volume_A3": 14.8, "from_the_nearest_Rh_site_A": 0.06, "Bader_charge_e": 0.78}, "over_the_lowest_form_eV": {"r²SCAN": 0.03}}], "lowest_form_over_the_lowest_state_of_In_here_eV": {"r²SCAN": 0.0, "PBEsol": 0.0, "RPBE": 0.0}}, {"defect": "In in place of Rh, with one Rh vacancy", "searched": {"PET-MAD": {"starts": 292, "forms": 285, "paths": 693}, "r²SCAN": {"forms": 27, "paths": 16, "further_tops_looked_at": 26}}, "forms": [{"form": "A", "In": {"height_A": -3.12, "neighbours_A": {"Rh": [2.68, 2.69, 2.7, 2.74, 2.75, 2.76, 2.77, 2.82, 2.85, 2.86, 2.89]}, "next_atom_beyond_those_A": 3.61, "Voronoi_volume_A3": 16.4, "from_the_nearest_Rh_site_A": 0.27, "Bader_charge_e": 0.76}, "emptiest_Rh_site_before_it_was_emptied": {"height_A": -1.18, "neighbours_A": {"Ti": [2.34], "Rh": [2.65, 2.65, 2.65, 2.66, 2.68, 2.69, 2.7, 2.71, 2.73]}, "next_atom_beyond_those_A": 3.4, "Voronoi_volume_A3": 14.0}, "nearest_atom_to_that_site_now_A": 2.15, "In_to_that_A": 2.38, "over_the_lowest_form_eV": {"r²SCAN": 0.0}}, {"form": "B", "In": {"height_A": -3.18, "neighbours_A": {"Rh": [2.67, 2.68, 2.69, 2.73, 2.74, 2.76, 2.78, 2.8, 2.82, 2.83, 2.86]}, "next_atom_beyond_those_A": 3.53, "Voronoi_volume_A3": 16.1, "from_the_nearest_Rh_site_A": 0.17, "Bader_charge_e": 0.76}, "emptiest_Rh_site_before_it_was_emptied": {"height_A": -1.18, "neighbours_A": {"Ti": [2.34], "Rh": [2.65, 2.65, 2.65, 2.66, 2.68, 2.69, 2.7, 2.71, 2.73]}, "next_atom_beyond_those_A": 3.4, "Voronoi_volume_A3": 14.0}, "nearest_atom_to_that_site_now_A": 2.15, "In_to_that_A": 2.57, "over_the_lowest_form_eV": {"r²SCAN": 0.05}}, {"form": "C", "In": {"height_A": -3.31, "neighbours_A": {"Rh": [2.65, 2.7, 2.73, 2.73, 2.74, 2.75, 2.76, 2.79, 2.81, 2.83, 2.83]}, "next_atom_beyond_those_A": 3.65, "Voronoi_volume_A3": 16.0, "from_the_nearest_Rh_site_A": 0.1, "Bader_charge_e": 0.76}, "emptiest_Rh_site_before_it_was_emptied": {"height_A": -3.38, "neighbours_A": {"Rh": [2.65, 2.65, 2.65, 2.68, 2.68, 2.68, 2.69, 2.69, 2.69, 2.71, 2.71, 2.71]}, "next_atom_beyond_those_A": 3.77, "Voronoi_volume_A3": 13.7}, "nearest_atom_to_that_site_now_A": 2.52, "In_to_that_A": 2.63, "over_the_lowest_form_eV": {"r²SCAN": 0.21}}, {"form": "D", "In": {"height_A": -3.38, "neighbours_A": {"Rh": [2.65, 2.68, 2.69, 2.71, 2.72, 2.72, 2.76, 2.76, 2.8, 2.81, 2.83]}, "next_atom_beyond_those_A": 3.64, "Voronoi_volume_A3": 15.7, "from_the_nearest_Rh_site_A": 0.16, "Bader_charge_e": 0.76}, "emptiest_Rh_site_before_it_was_emptied": {"height_A": -3.35, "neighbours_A": {"Rh": [2.65, 2.65, 2.66, 2.68, 2.68, 2.68, 2.69, 2.7, 2.71, 2.71, 2.76, 2.79]}, "next_atom_beyond_those_A": 3.76, "Voronoi_volume_A3": 13.9}, "nearest_atom_to_that_site_now_A": 2.55, "In_to_that_A": 2.56, "over_the_lowest_form_eV": {"r²SCAN": 0.44}}, {"form": "E", "In": {"height_A": -3.18, "neighbours_A": {"Rh": [2.64, 2.67, 2.69, 2.71, 2.74, 2.78, 2.78, 2.82, 2.83, 2.83, 2.87]}, "next_atom_beyond_those_A": 3.62, "Voronoi_volume_A3": 16.2, "from_the_nearest_Rh_site_A": 0.2, "Bader_charge_e": 0.76}, "emptiest_Rh_site_before_it_was_emptied": {"height_A": -1.05, "neighbours_A": {"Ti": [2.47, 2.77], "Rh": [2.62, 2.68, 2.69, 2.72, 2.72, 2.74, 2.74, 2.76, 2.79]}, "next_atom_beyond_those_A": 3.15, "Voronoi_volume_A3": 14.2}, "nearest_atom_to_that_site_now_A": 2.39, "In_to_that_A": 2.56, "over_the_lowest_form_eV": {"r²SCAN": 0.69}}, {"form": "F", "In": {"height_A": -3.28, "neighbours_A": {"Rh": [2.7, 2.72, 2.73, 2.74, 2.75, 2.76, 2.76, 2.77, 2.77, 2.77, 2.79, 2.84]}, "next_atom_beyond_those_A": 3.73, "Voronoi_volume_A3": 14.8, "from_the_nearest_Rh_site_A": 0.12, "Bader_charge_e": 0.77}, "emptiest_Rh_site_before_it_was_emptied": {"height_A": -1.06, "neighbours_A": {"Ti": [2.47, 2.78], "Rh": [2.62, 2.66, 2.68, 2.71, 2.72, 2.73, 2.74, 2.77, 2.8]}, "next_atom_beyond_those_A": 3.13, "Voronoi_volume_A3": 14.2}, "nearest_atom_to_that_site_now_A": 2.38, "In_to_that_A": 4.76, "over_the_lowest_form_eV": {"r²SCAN": 0.86}}], "lowest_form_over_the_lowest_state_of_In_here_eV": {"r²SCAN": 1.23, "PBEsol": 1.28, "RPBE": 1.15}, "main_hops": [{"hop": 1, "between_forms": ["C", "D"], "atoms_that_move_A": [["In", 2.48]], "In_at_the_top": {"height_A": -3.34, "neighbours_A": {"Rh": [2.51, 2.52, 2.55, 2.56]}, "next_atom_beyond_those_A": 2.82, "Voronoi_volume_A3": 18.0, "Bader_charge_e": 0.81}, "top_over_its_two_ends_eV": {"r²SCAN": [1.05, 0.81]}, "top_over_the_lowest_form_eV": {"r²SCAN": 1.25}}, {"hop": 2, "between_forms": ["one that isn't listed", "one that isn't listed"], "atoms_that_move_A": [["Rh", 2.78]], "Rh_at_the_top": {"height_A": -2.29, "neighbours_A": {"Rh": [2.5, 2.51, 2.54, 2.54, 2.74, 2.76, 3.08], "In": [2.84]}, "next_atom_beyond_those_A": 3.29, "Voronoi_volume_A3": 17.1, "Bader_charge_e": -0.09}, "top_over_the_lowest_form_eV": {"r²SCAN": 1.83}}, {"hop": 3, "between_forms": ["F", "one that isn't listed"], "atoms_that_move_A": [["Rh", 2.75]], "Rh_at_the_top": {"height_A": -2.28, "neighbours_A": {"Rh": [2.49, 2.51, 2.51, 2.53, 2.77, 2.85, 2.89, 2.98]}, "next_atom_beyond_those_A": 3.24, "Voronoi_volume_A3": 17.1, "Bader_charge_e": -0.06}, "top_over_the_lowest_form_eV": {"r²SCAN": 1.83}}, {"hop": 4, "between_forms": ["one that isn't listed", "one that isn't listed"], "atoms_that_move_A": [["Rh", 2.57]], "Rh_at_the_top": {"height_A": -0.89, "neighbours_A": {"Ti": [2.41, 2.63, 2.83], "Rh": [2.55, 2.62, 2.64, 3.08], "In": [2.97]}, "next_atom_beyond_those_A": 3.31, "Voronoi_volume_A3": 17.4, "Bader_charge_e": -0.73}, "top_over_the_lowest_form_eV": {"r²SCAN": 1.87}}, {"hop": 5, "between_forms": ["F", "E"], "atoms_that_move_A": [["Rh", 2.71]], "Rh_at_the_top": {"height_A": -0.84, "neighbours_A": {"Ti": [2.4, 2.46], "Rh": [2.48, 2.54, 2.66]}, "next_atom_beyond_those_A": 3.07, "Voronoi_volume_A3": 17.2, "Bader_charge_e": -0.69}, "top_over_its_two_ends_eV": {"r²SCAN": [1.06, 1.23]}, "top_over_the_lowest_form_eV": {"r²SCAN": 1.92}}], "lowest_route_along_[-101]": {"hops_in_a_repeat": 37, "repeat_A": {"[-101]": 5.38, "[1-21]": 9.31}, "highest_hop": 5, "migration_barrier_eV": {"r²SCAN": 1.92, "PBEsol": 2.09, "RPBE": 1.77}}, "lowest_route_along_[1-21]": {"hops_in_a_repeat": 37, "repeat_A": {"[-101]": 5.38, "[1-21]": 9.31}, "highest_hop": 5, "migration_barrier_eV": {"r²SCAN": 1.92, "PBEsol": 2.09, "RPBE": 1.77}}}, {"defect": "In as an interstitial, or on a site beside an interstitial Rh atom", "not_calculated": "The learned potential put this defect's forms, and any routes that it found, over 1 eV above another's."}], "result": {"in the perfect crystal": {"carried_in_r²SCAN_by": "In in place of Rh, with one Rh vacancy", "activation_energy_eV": {"r²SCAN": 3.43, "PBEsol": 3.76, "RPBE": 3.17}}, "along [-101]": {"carried_in_r²SCAN_by": "In in place of Rh, with one Rh vacancy", "activation_energy_eV": {"r²SCAN": 3.15, "PBEsol": 3.38, "RPBE": 2.92}}, "along [1-21]": {"carried_in_r²SCAN_by": "In in place of Rh, with one Rh vacancy", "activation_energy_eV": {"r²SCAN": 3.15, "PBEsol": 3.38, "RPBE": 2.92}}, "segregation_energy_eV_negative_if_bound": {"r²SCAN": -0.26, "PBEsol": -0.26, "RPBE": -0.27}, "easiest_top_over_the_lowest_state_in_the_perfect_crystal_eV": {"r²SCAN": 2.89, "PBEsol": 3.11, "RPBE": 2.65}, "easiest_direction_less_the_perfect_crystal_eV": {"r²SCAN": -0.28, "PBEsol": -0.39, "RPBE": -0.25}, "agreement": "The methods agree on the sign. In r²SCAN, PBEsol and RPBE the activation energy is lower along the interface. They span 0.14 eV, or 36% of the largest.", "with_the_segregation_energy_counted": {"about": "That difference plus the segregation energy is the change in the activation energy of the flux of In, while it's dilute and in equilibrium with the perfect crystal. A strongly bound one soon fills its sites, and then gains less.", "easiest_direction_less_the_perfect_crystal_eV": {"r²SCAN": -0.54, "PBEsol": -0.65, "RPBE": -0.52}, "agreement": "The methods agree on the sign. In r²SCAN, PBEsol and RPBE that flux has a lower activation energy along the interface. They span 0.13 eV, or 20% of the largest."}, "log10_rates": {"about": "The common logarithm of (kT/h) exp(−E/kT), per second, with that activation energy as E. The prefactor is assumed, and entropies and correlation are left out, so it may be off by a few powers of ten.", "at_100_C": {"easiest direction": {"r²SCAN": -29.7, "PBEsol": -32.8, "RPBE": -26.5, "spread": 6.3}, "perfect crystal": {"r²SCAN": -33.4, "PBEsol": -37.9, "RPBE": -29.9, "spread": 8.0}}, "at_400_C": {"easiest direction": {"r²SCAN": -10.4, "PBEsol": -12.2, "RPBE": -8.7, "spread": 3.5}, "perfect crystal": {"r²SCAN": -12.5, "PBEsol": -15.0, "RPBE": -10.6, "spread": 4.4}}}}, "structures": {"of": "In in place of Rh, with one Rh vacancy, at the interface, relaxed in r²SCAN", "cell_A": [[10.7495, 0.0, 0.0], [-5.3747, 9.3093, 0.0], [5.3747, -3.1031, 22.6404]], "interface_at_z_A": 11.32, "symbols": "N N N N N N N N N N N N N Ti Ti Ti Ti Ti Ti Ti Ti Ti Ti Ti Ti Ti Rh Rh Rh Rh Rh Rh Rh Rh Rh Rh Rh Rh Rh Rh Rh Rh Ti Ti Ti Ti Ti Ti Ti Ti Ti Ti Ti Ti Ti N N N N N N N N N N N N N Ti Ti Ti Ti Ti Ti Ti Ti Ti Ti Ti Ti Ti N N N N N N N N N N N N N Ti Ti Ti Ti Ti Ti Ti Ti Ti Ti Ti Ti Ti Rh Rh Rh Rh Rh Rh Rh Rh Rh Rh Rh Rh Rh Rh Rh Rh Rh Rh Rh Rh Rh Rh Rh Rh Rh Rh Rh Rh Rh Rh Rh Rh Rh Rh Rh Rh Rh Rh Rh Rh Rh Rh Rh Rh Rh Rh Rh Rh Rh Rh Rh Rh Rh Rh Rh Rh Rh Rh Rh Rh Rh Rh Rh Rh Rh Rh Rh Rh Rh Rh Rh Rh Rh Rh Rh Rh Rh Rh In", "lowest_form_A": [[9.93, 3.37, 18.46], [12.0, 1.18, 18.49], [2.04, 4.05, 18.47], [14.06, -0.97, 18.46], [4.16, 1.89, 18.52], [4.92, 4.77, 18.52], [-0.01, 6.21, 18.44], [6.21, -0.24, 18.47], [7.03, 2.67, 18.52], [7.85, 5.52, 18.47], [8.24, -2.38, 18.46], [9.1, 0.5, 18.49], [11.13, -1.67, 18.49], [8.7, 2.19, 19.66], [10.74, 0.0, 19.64], [11.54, 2.84, 19.67], [12.8, -2.11, 19.67], [2.91, 0.68, 19.66], [3.64, 3.53, 19.66], [9.51, 5.06, 19.66], [4.99, -1.45, 19.66], [5.87, 1.4, 19.66], [6.59, 4.39, 19.66], [1.61, 5.72, 19.66], [7.88, -0.72, 19.67], [4.5, 6.45, 19.66], [-0.01, 6.21, 21.76], [3.95, -0.75, 21.79], [2.63, 1.65, 21.8], [1.39, 3.95, 21.79], [2.73, 6.26, 21.79], [6.63, -0.76, 21.79], [5.28, 1.58, 21.92], [4.09, 3.95, 21.92], [5.47, 6.21, 21.8], [9.43, -0.79, 21.76], [8.0, 1.46, 21.8], [6.73, 3.8, 21.92], [8.09, 6.13, 21.79], [12.08, -0.73, 21.76], [10.71, 1.54, 21.76], [9.42, 3.81, 21.79], [7.4, 7.12, 12.4], [9.48, 4.91, 12.4], [4.86, -1.43, 12.39], [0.86, 2.84, 12.43], [1.68, 5.76, 12.21], [7.8, -0.69, 12.38], [2.85, 0.72, 12.4], [3.74, 3.61, 12.43], [4.55, 6.47, 12.37], [10.74, -0.01, 12.42], [5.74, 1.45, 12.41], [6.6, 4.26, 12.41], [8.67, 2.1, 12.39], [-1.68, 6.64, 13.55], [0.42, 4.54, 13.51], [1.2, 7.39, 13.5], [2.5, 2.38, 13.61], [3.27, 5.27, 13.54], [9.47, -1.18, 13.56], [4.52, 0.23, 13.59], [5.36, 3.1, 13.63], [6.17, 5.94, 13.59], [12.38, -0.5, 13.57], [7.41, 0.96, 13.59], [8.25, 3.79, 13.6], [10.34, 1.66, 13.58], [7.83, 5.48, 14.78], [9.91, 3.33, 14.78], [-0.01, 6.19, 14.72], [11.99, 1.18, 14.8], [2.06, 4.07, 14.76], [2.86, 6.92, 14.74], [3.28, -0.97, 14.78], [4.13, 1.9, 14.8], [4.93, 4.77, 14.79], [11.13, -1.68, 14.79], [6.18, -0.24, 14.76], [7.01, 2.63, 14.79], [9.07, 0.48, 14.79], [9.5, 5.01, 16.01], [11.58, 2.86, 16.02], [1.64, 5.73, 16.0], [2.89, 0.7, 16.04], [3.71, 3.58, 16.04], [4.52, 6.45, 16.02], [4.95, -1.44, 16.01], [5.78, 1.42, 16.05], [6.59, 4.3, 16.04], [12.8, -2.16, 16.02], [7.84, -0.72, 16.02], [8.68, 2.15, 16.04], [10.73, -0.0, 16.03], [8.26, 3.83, 17.29], [10.34, 1.68, 17.27], [0.41, 4.54, 17.27], [12.39, -0.49, 17.27], [2.47, 2.38, 17.28], [3.29, 5.25, 17.28], [9.09, 6.68, 17.27], [4.55, 0.23, 17.29], [5.36, 3.11, 17.32], [6.18, 5.97, 17.28], [6.6, -1.9, 17.26], [7.44, 0.97, 17.28], [9.49, -1.19, 17.26], [-4.02, 8.58, 1.43], [-0.02, 1.56, 1.42], [-1.38, 3.89, 1.45], [-2.68, 6.27, 1.44], [-1.32, 8.59, 1.45], [2.68, 1.58, 1.41], [1.31, 3.88, 1.44], [0.01, 6.23, 1.48], [1.39, 8.53, 1.44], [5.4, 1.57, 1.41], [4.03, 3.88, 1.41], [2.72, 6.19, 1.44], [4.06, 8.54, 1.43], [8.07, 1.55, 1.41], [6.72, 3.91, 1.41], [5.39, 6.24, 1.42], [-2.67, 7.8, 3.63], [1.36, 0.81, 3.61], [0.0, 3.13, 3.62], [-1.35, 5.46, 3.62], [0.02, 7.8, 3.63], [4.05, 0.82, 3.62], [2.7, 3.13, 3.61], [1.36, 5.45, 3.63], [2.72, 7.78, 3.62], [6.74, 0.8, 3.61], [5.39, 3.13, 3.61], [4.06, 5.45, 3.6], [5.4, 7.79, 3.63], [9.42, 0.8, 3.62], [8.06, 3.13, 3.62], [6.73, 5.46, 3.61], [-1.32, 7.03, 5.8], [2.71, 0.04, 5.81], [1.36, 2.36, 5.81], [0.01, 4.69, 5.79], [1.38, 7.01, 5.8], [5.41, 0.04, 5.8], [4.05, 2.36, 5.81], [2.71, 4.68, 5.79], [4.06, 7.01, 5.8], [8.1, 0.04, 5.81], [6.74, 2.37, 5.81], [5.39, 4.7, 5.8], [6.73, 7.03, 5.82], [10.78, 0.05, 5.81], [9.43, 2.38, 5.82], [8.07, 4.71, 5.8], [0.01, 6.31, 7.96], [4.1, -0.71, 8.0], [2.76, 1.56, 8.01], [2.74, 6.27, 7.98], [6.79, -0.73, 7.98], [5.42, 1.6, 8.01], [4.1, 3.9, 8.01], [5.39, 6.23, 8.02], [9.46, -0.74, 8.01], [8.09, 1.62, 8.01], [6.72, 3.94, 8.01], [8.08, 6.28, 7.99], [12.14, -0.72, 8.02], [10.75, 1.58, 8.02], [9.36, 3.96, 8.01], [0.19, 7.75, 10.17], [4.16, 0.78, 10.29], [2.68, 3.07, 10.36], [3.97, 5.4, 10.25], [2.78, 7.7, 10.23], [6.83, 0.81, 10.27], [5.39, 3.14, 10.32], [6.74, 5.54, 10.28], [5.44, 7.8, 10.3], [9.44, 0.77, 10.31], [8.05, 3.24, 10.28], [-1.26, 5.56, 10.18], [-2.59, 7.88, 10.27], [1.34, 0.84, 10.3], [-0.11, 3.12, 10.35], [1.35, 3.99, 8.2]], "top_of_the_easiest_route_A": [[9.93, 3.37, 18.46], [12.0, 1.18, 18.49], [2.04, 4.05, 18.47], [14.06, -0.97, 18.46], [4.16, 1.89, 18.52], [4.92, 4.77, 18.52], [-0.01, 6.21, 18.44], [6.21, -0.24, 18.47], [7.03, 2.67, 18.52], [7.85, 5.52, 18.47], [8.24, -2.38, 18.46], [9.1, 0.5, 18.49], [11.13, -1.67, 18.49], [8.7, 2.19, 19.66], [10.74, 0.0, 19.64], [11.54, 2.84, 19.67], [12.8, -2.11, 19.67], [2.91, 0.68, 19.66], [3.64, 3.53, 19.66], [9.51, 5.06, 19.66], [4.99, -1.45, 19.66], [5.87, 1.4, 19.66], [6.59, 4.39, 19.66], [1.61, 5.72, 19.66], [7.88, -0.72, 19.67], [4.5, 6.45, 19.66], [-0.01, 6.21, 21.76], [3.95, -0.75, 21.79], [2.63, 1.65, 21.8], [1.39, 3.95, 21.79], [2.73, 6.26, 21.79], [6.63, -0.76, 21.79], [5.28, 1.58, 21.92], [4.09, 3.95, 21.92], [5.47, 6.21, 21.8], [9.43, -0.79, 21.76], [8.0, 1.46, 21.8], [6.73, 3.8, 21.92], [8.09, 6.13, 21.79], [12.08, -0.73, 21.76], [10.71, 1.54, 21.76], [9.42, 3.81, 21.79], [7.44, 7.11, 12.37], [9.56, 4.93, 12.4], [4.92, -1.46, 12.4], [0.92, 2.86, 12.37], [1.75, 5.78, 12.45], [7.85, -0.67, 12.4], [2.88, 0.7, 12.35], [3.75, 3.62, 12.39], [4.59, 6.47, 12.38], [10.76, 0.0, 12.41], [5.77, 1.48, 12.34], [6.64, 4.27, 12.42], [8.71, 2.12, 12.4], [-1.65, 6.64, 13.55], [0.47, 4.54, 13.57], [1.23, 7.43, 13.56], [2.52, 2.38, 13.6], [3.34, 5.27, 13.62], [9.5, -1.17, 13.57], [4.55, 0.24, 13.51], [5.37, 3.12, 13.6], [6.2, 5.95, 13.6], [12.4, -0.5, 13.56], [7.43, 0.99, 13.58], [8.29, 3.81, 13.59], [10.38, 1.69, 13.56], [7.86, 5.49, 14.77], [9.95, 3.34, 14.78], [0.01, 6.21, 14.76], [12.0, 1.19, 14.79], [2.08, 4.06, 14.79], [2.9, 6.95, 14.79], [3.3, -0.96, 14.76], [4.14, 1.9, 14.77], [4.96, 4.78, 14.79], [11.16, -1.68, 14.79], [6.19, -0.22, 14.76], [7.04, 2.64, 14.78], [9.1, 0.5, 14.79], [9.51, 5.01, 16.02], [11.59, 2.86, 16.03], [1.66, 5.74, 16.02], [2.9, 0.71, 16.03], [3.73, 3.58, 16.05], [4.54, 6.45, 16.04], [4.96, -1.43, 16.01], [5.79, 1.44, 16.04], [6.61, 4.3, 16.05], [12.81, -2.15, 16.02], [7.85, -0.7, 16.02], [8.69, 2.16, 16.03], [10.75, 0.01, 16.03], [8.27, 3.84, 17.28], [10.34, 1.68, 17.27], [0.42, 4.54, 17.28], [12.4, -0.49, 17.26], [2.48, 2.37, 17.28], [3.3, 5.25, 17.29], [9.09, 6.68, 17.27], [4.55, 0.24, 17.28], [5.37, 3.1, 17.31], [6.18, 5.98, 17.28], [6.61, -1.9, 17.27], [7.45, 0.97, 17.28], [9.5, -1.18, 17.27], [-4.06, 8.57, 1.42], [-0.05, 1.55, 1.42], [-1.41, 3.88, 1.44], [-2.71, 6.25, 1.44], [-1.35, 8.58, 1.44], [2.64, 1.56, 1.4], [1.28, 3.86, 1.44], [-0.02, 6.21, 1.48], [1.36, 8.52, 1.44], [5.37, 1.56, 1.41], [4.0, 3.86, 1.4], [2.69, 6.18, 1.44], [4.03, 8.52, 1.42], [8.04, 1.54, 1.41], [6.68, 3.9, 1.4], [5.36, 6.22, 1.41], [-2.72, 7.78, 3.61], [1.3, 0.78, 3.59], [-0.05, 3.11, 3.62], [-1.39, 5.45, 3.62], [-0.02, 7.77, 3.62], [4.0, 0.8, 3.61], [2.65, 3.11, 3.61], [1.31, 5.43, 3.63], [2.67, 7.75, 3.62], [6.68, 0.78, 3.61], [5.33, 3.11, 3.61], [4.01, 5.43, 3.6], [5.34, 7.76, 3.61], [9.36, 0.78, 3.61], [8.01, 3.11, 3.62], [6.68, 5.44, 3.61], [-1.39, 7.0, 5.78], [2.64, 0.0, 5.78], [1.29, 2.31, 5.78], [-0.05, 4.66, 5.79], [1.31, 6.98, 5.8], [5.34, 0.02, 5.8], [3.98, 2.32, 5.82], [2.65, 4.65, 5.79], [3.98, 6.98, 5.8], [8.03, 0.01, 5.81], [6.66, 2.34, 5.82], [5.33, 4.66, 5.8], [6.66, 7.0, 5.8], [10.7, 0.0, 5.8], [9.36, 2.34, 5.81], [8.01, 4.68, 5.79], [-0.08, 6.25, 7.95], [4.01, -0.76, 7.97], [2.65, 1.48, 7.97], [2.64, 6.19, 8.0], [6.69, -0.76, 7.97], [5.29, 1.55, 8.08], [4.05, 3.84, 8.01], [5.3, 6.19, 8.01], [9.35, -0.8, 8.02], [7.98, 1.58, 8.01], [6.67, 3.91, 7.98], [7.98, 6.25, 7.96], [12.04, -0.76, 8.01], [10.63, 1.52, 8.01], [9.29, 3.92, 7.99], [1.13, 5.42, 10.28], [-0.0, 7.82, 10.13], [3.24, 2.16, 10.48], [3.84, 5.3, 10.31], [2.64, 7.66, 10.27], [6.69, 0.77, 10.25], [5.48, 3.23, 10.26], [6.64, 5.57, 10.27], [5.31, 7.79, 10.3], [9.28, 0.75, 10.33], [8.0, 3.21, 10.3], [-1.46, 5.61, 10.17], [-2.66, 8.06, 10.29], [1.11, 0.8, 10.22], [-0.21, 3.11, 10.33], [1.34, 3.81, 8.15]]}, "notes_on_the_results": {"doubts": ["For In in place of Rh, with one Rh vacancy, at the interface: the host can rebuild around it into a structure that is 0.55 eV lower in r²SCAN, at the relaxations' settings. That was set aside, so its forms here are only metastable, and a route through rebuilt ones might have a lower top."]}, "run_times": ["search for forms and paths on the learned potential PET-MAD, 20 runs (107 to 187 atoms): 3 to 3,363 s each on 8 vCPUs (AMD EPYC, Intel Xeon).", "search for forms and paths on the learned potential PET-MAD, 2 runs (186 to 188 atoms): 5,721 to 9,577 s each on 16 vCPUs (AMD EPYC, Intel Xeon).", "force constants on the learned potential PET-MAD, from which DFT's optimiser starts, 18 runs (186 to 187 atoms): 77 to 323 s each on 8 vCPUs (AMD EPYC, Intel Xeon).", "r²SCAN relaxations of forms, paths and saddles in the DFT code, 23 runs (186 to 187 atoms): 15 to 108 s each on one H100.", "r²SCAN single point, with a search for lower electronic states, in the DFT code, 19 runs (107 to 187 atoms): 35 to 115 s each on one H100.", "PBEsol stresses of the perfect crystal, for its lattice, in the DFT code (1 atoms): 6 s on 16 vCPUs (AMD EPYC).", "PBEsol single point, with a search for lower electronic states, in the DFT code, 9 runs (107 to 187 atoms): 22 to 53 s each on one H100.", "RPBE stresses of the perfect crystal, for its lattice, in the DFT code (1 atoms): 5 s on 16 vCPUs (AMD EPYC).", "RPBE single point, with a search for lower electronic states, in the DFT code, 10 runs (107 to 187 atoms): 24 to 75 s each on one H100.", "r²SCAN single point, with a search for lower electronic states, in the DFT code (187 atoms): 116 s on one H200.", "PBEsol single point, with a search for lower electronic states, in the DFT code, 2 runs (108 to 187 atoms): 21 to 75 s each on one H200.", "r²SCAN relaxations of forms, paths and saddles in the DFT code, 5 runs (107 to 108 atoms): 347 to 544 s each on 8 vCPUs (AMD EPYC 9755).", "RPBE single point, with a search for lower electronic states, in the DFT code (108 atoms): 22 s on one H200."]}